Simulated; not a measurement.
{"reaction": "TaCl5 + HI → TaCl4I + HCl", "what": "Protolysis in the gas: the I of HI takes the place of Cl on Ta, and that leaves with its H.", "about": "One reaction of two uncharged molecules in the gas. The first is a precursor for atomic layer or chemical vapour deposition, a fragment of one or the product of its earlier exchanges, and the other a co-reactant, etchant, by-product or radical that it may meet. Such reactions run where doses overlap, and are only analogues of those on a surface. The reaction was listed by rule, so the same pair may react faster in another way, and its molecules may never have been made. Each is taken as a monomer, though some, such as BH3 and many of Al's, dimerise. Formulas show which atoms are joined, and no multiple bonds.", "method": {"program": "PySCF 2.15.1, in Gaussian basis sets with density fitting. Elements beyond Kr have scalar-relativistic core potentials, and lighter ones no relativity.", "search": "The learned potential OrbMol-v2 searched each molecule's shapes, conformers and spins. It sought the path from random guesses with the bonds half made, and by drawing the free molecules together, and followed each saddle down on both sides. Isomers of one complex are taken to interconvert freely.", "structures": "The lowest few forms of each molecule and the lowest path's saddles were relaxed in ωB97X-D3(BJ), in def2-TZVP with def2-SVP on C and H. So were that path's intermediates, and the reactants' complex and the deepest one where the potential binds them by over 34 kJ/mol, in one whole spin. That functional also gave the harmonic vibrations (by finite differences), the dipoles, the Mayer bond orders and the Hirshfeld charges, whose free atoms are spherical, spin-restricted Hartree–Fock ones.", "energies": "Single points on those structures in def2-TZVPD, with no counterpoise correction. ωB97M-V is the main method, and each molecule has the spin that is lowest in it. Open shells are unrestricted, and so is a singlet saddle, pair's complex or molecule with a partly filled d shell, where ωB97X-D3(BJ) finds that lower. Those states were tested for stability only in that functional, from which the others start. The d⁰ molecules of Cr, Ru and Os were tested too, unless a doubt says otherwise, but are taken as open shells only where all four functionals prefer that by 8 kJ/mol or more, since exact exchange favours it. Other singlet molecules are restricted and untested. r²SCAN has no exact exchange, and usually puts barriers too low. Spin–orbit coupling is left out, but for the levels of free O, OH and halogen atoms, which are from separate first-order PBE0 runs in our DFT code.", "CCSD(T)": "On restricted Hartree–Fock orbitals with a frozen core, in def2-TZVPP, plus MP2's change on going to def2-QZVPP. It isn't extrapolated to a complete basis. Transition metals' outer s and p shells, and the d shells of Ga to Br and In to I, are correlated in these valence bases with no counterpoise correction, which overbinds their saddles and complexes (by up to 26 kJ/mol, or 39%, in a few tests in MP2).", "thermal_terms": "Ideal gases at 1 bar, of rigid rotors with unscaled harmonic vibrations, each in one conformer. The entropy of modes under about 100 cm⁻¹ is damped by Grimme's formula. All the methods share these terms.", "rates": "Transition-state theory from the free reactants over each saddle, with Eckart's tunnelling. That is in series with their meeting, as hard spheres 5 Å across, and with the products' parting, by detailed balance with such a meeting (or for a single product, with its falling apart at kT/h). They're forward rates, in the limit of high pressure, with any complex in a steady state. An error of 10 kJ/mol changes one eightfold at 300 °C. The shared entropies' error can be tenfold too, and isn't in the spread."}, "known_errors": ["Against measurements on small molecules, ωB97M-V missed three of our five marks. Its reaction enthalpies are off by 7 kJ/mol on average (8%) in 27 cases with no transition metal, which passed, and by 20 (24%) in 14 with one, which missed. Its 16 rates of abstraction are off threefold on average, which passed. Its 12 other rates are off twentyfold, and their changes between like cases by 106%, which missed. The worst are its only two of transition metals: Ti(NMe2)4 with NH3 is ten million times too slow, for no known reason, and Fe(CO)4 with H2, which changes spin, 20,000 times too fast. Its 20 activation energies are off by 7 kJ/mol (42%), which missed. In that order CCSD(T), which lacks that Ti case, is off by 6%, 16%, elevenfold, eightfold and 21%. Four more cases have no calculated rate. Nearly all the rates are of silanes and germanes, and none is of Mo, W, Ru, Rh or Ir, nor of an exchange between centres, a silylation, an addition to an oxo or a transfer of O.", "In 47 random cases with a rate, most of them small, a separate search from other random starts gave one over ten times higher in 1 (2%), by 300,000 times, and over ten times lower in 2.", "DFT refines only the potential's lowest saddle for a stage, unless that fails. "], "molecules": {"TaCl5": {"spin": "singlet", "reacting_bonds": ["Ta–Cl 2.27 Å, order 1.22"], "charges_e": ["Ta +0.61"], "dipole_D": 0.0, "symmetry_number": 6}, "HI": {"spin": "singlet", "reacting_bonds": ["H–I 1.61 Å, order 0.99"], "dipole_D": 0.51, "symmetry_number": 1}, "TaCl4I": {"spin": "singlet", "reacting_bonds": ["Ta–I 2.61 Å, order 1.27"], "charges_e": ["Ta +0.54"], "dipole_D": 0.58, "symmetry_number": 2}, "HCl": {"spin": "singlet", "reacting_bonds": ["H–Cl 1.28 Å, order 0.99"], "dipole_D": 1.26, "symmetry_number": 1}}, "reaction_enthalpy_at_298_K_kJ_mol": {"ωB97M-V": 17.1, "PW6B95-D3(BJ)": 10.4, "PBE0-D3(BJ)": 10.3, "r²SCAN-D4": 16.3, "CCSD(T)": 8.1, "range": "9.0 kJ/mol, 72% of their mean size", "signs": "agree"}, "of_which_zero_point_kJ_mol": 1.9, "reaction_entropy_at_298_K_J_mol_K": 6.5, "ωB97M-V_reaction_free_energy_at_1_bar_kJ_mol": {"100 °C": 14.8, "200 °C": 14.4, "300 °C": 14.0, "400 °C": 13.6}, "paths": [{"whole_spin": "singlet", "tries": 192, "path": "The lowest found. A lower one may exist.", "stages": [{"saddle_between": "the reactants' complex and the products' complex, by descents in DFT", "imaginary_mode_cm-1": "595i", "enthalpy_over_the_free_reactants_at_298_K_kJ_mol": {"ωB97M-V": 30.6, "PW6B95-D3(BJ)": 20.7, "PBE0-D3(BJ)": 13.4, "r²SCAN-D4": 15.9, "CCSD(T)": 21.0, "range": "17.2 kJ/mol, 85% of their mean size", "signs": "agree"}, "of_which_zero_point_kJ_mol": -2.6, "entropy_at_298_K_J_mol_K": -142.6, "parting": ["Ta–Cl 2.53 Å, order 0.66", "H–I 1.82 Å, order 0.55"], "forming": ["Ta–I 2.91 Å, order 0.61", "H–Cl 1.63 Å, order 0.36"], "charge_on_the_first_reactants_atoms_e": -0.06, "structure_Å": "Ta 0.00 0.00 0.00; Cl -0.77 -2.06 -0.51; Cl 2.16 -0.69 0.39; Cl 0.49 0.85 -2.04; Cl -2.08 0.98 0.06; Cl -0.34 -0.39 2.47; I 0.88 2.47 1.27; H 0.26 1.12 2.32"}]}], "rates": {"°C": [100, 200, 300, 400], "log10_rate_constant_cm3_per_molecule_and_s": {"ωB97M-V": [-18.0, -17.0, -16.3, -15.7], "PW6B95-D3(BJ)": [-16.7, -15.9, -15.4, -15.0], "PBE0-D3(BJ)": [-15.6, -15.1, -14.7, -14.4], "r²SCAN-D4": [-16.0, -15.4, -14.9, -14.6], "CCSD(T)": [-16.7, -15.9, -15.4, -15.0], "range": [2.4, 1.9, 1.6, 1.3]}, "ωB97M-V_log10_chance_per_collision": [-8.4, -7.4, -6.7, -6.2], "ωB97M-V_limited_at_300_°C_by": "a saddle", "ωB97M-V_tunnelling_factor_at_the_highest_saddle": [1.3, 1.2, 1.1, 1.1]}, "run_times": ["search over shapes, conformers and spins, with the learned potential OrbMol-v2, 4 runs (2 to 6 atoms): 7 to 20 s each on 4 vCPUs (AMD EPYC, Intel Xeon).", "ωB97X-D3(BJ) relaxations and vibrations, and single points in four functionals, in PySCF, 2 runs (6 atoms): 623 to 661 s each on 8 vCPUs (AMD EPYC).", "ωB97X-D3(BJ) relaxations and vibrations, and single points in four functionals, in PySCF, 2 runs (2 atoms): 8 to 11 s each on 4 vCPUs (AMD EPYC).", "search for a reaction's path, with the learned potential OrbMol-v2, 2 runs (8 atoms): 104 to 259 s each on 16 vCPUs (AMD EPYC).", "ωB97X-D3(BJ) saddle search and vibrations, and single points in four functionals, in PySCF (8 atoms): 3,618 s on 8 vCPUs (Intel Xeon).", "CCSD(T) in a triple-zeta basis, and MP2 in that and a quadruple-zeta one, in PySCF, 3 runs (6 to 8 atoms): 460 to 2,168 s each on 16 vCPUs (AMD EPYC, Intel Xeon).", "CCSD(T) in a triple-zeta basis, and MP2 in that and a quadruple-zeta one, in PySCF, 2 runs (2 atoms): 4 to 5 s each on 4 vCPUs (AMD EPYC)."]}